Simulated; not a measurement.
{"formula": "K2Pd(IO3)6", "space_group": "R-3", "property": "orbital make-up of the electronic states", "method": {"name": "r²SCAN, with Löwdin's projections of the states", "program": "our DFT code", "known_error": "In our tests on 61 crystals, our DFT code and VASP agreed within 0.05 eV on a centre and 1 point on a share nine times in ten, but another choice of orbitals often changes a share by 10 to 60% of itself, and typically moves a centre by 0.1 eV, or by 0.3 for an early metal's d and 0.7 for a metal's p."}, "notes": ["Our DFT code projects the states on free atoms' orbitals, made orthogonal by Löwdin's method, and our own script averages over energy, so counts and shares are approximate.", "A shell's centre is the mean energy of the middle 80% of its filled states, over all its element's atoms, and its marks are the means around their 10% and 90% points. Its count includes its share of the bonds, so a formally empty shell has one too.", "What a shell has below the lowest energy that is counted, as in the 2s bands of N, O and F, is left out, so its count can be short.", "Energies are from the valence-band top, and states are counted down to −12 eV, or −17 for K 3p. A shell may have gaps between its marks, so its centre is a mean and needn't be a level. Weight in a distant band can pull a mark far out, and the centre too.", "The shares of the highest filled and the lowest empty state are means over any states that are degenerate with them. Those within 0.3 eV can differ, since a flatter band nearby can outweigh that state.", "The rest of the states lies in shells that aren't named, such as most elements' outer s, or in no orbital, as between the atoms. Most metals' empty p shells aren't projected on, so their neighbours' counts and shares take in part of that weight.", "These states are calculated without spin–orbit coupling, which would split I 5p.", "The remaining notes are on the crystal's structure and ground state.", "In our tests on compounds of Rh, Ir, Pd, Pt or Au with oxygen or a halogen, the gap in r²SCAN was typically 30 to 50% narrower than HSE06's, which may itself be too wide."], "structure": {"cell": {"a": 11.243, "c": 11.386}, "sites": [["K", "6c", 0, 0, 0.3234], ["Pd", "3a", 0, 0, 0], ["I", "18f", 0.0191, 0.4107, 0.7739], ["O", "18f", 0.0544, 0.5717, 0.3614], ["O", "18f", 0.0663, 0.5387, 0.1196], ["O", "18f", 0.0732, 0.9108, 0.1065]], "relaxed_in": "r²SCAN", "starting_structure": "a guess, made by putting other elements into another crystal's structure, and relaxing or resizing it with learned potentials"}, "values": {"filled_shells": {"K 3p": {"electrons_per_atom": 6.0, "centre_eV": -10.78, "lower_mark_eV": -11.0, "upper_mark_eV": -10.5}, "Pd 4d": {"electrons_per_atom": 7.9, "centre_eV": -3.47, "lower_mark_eV": -6.4, "upper_mark_eV": -0.4}, "I 5p": {"electrons_per_atom": 2.3, "centre_eV": -4.97, "lower_mark_eV": -7.6, "upper_mark_eV": -2.0}, "O 2p": {"electrons_per_atom": 4.9, "centre_eV": -2.29, "lower_mark_eV": -5.8, "upper_mark_eV": -0.5}}, "shares_within_0.3_eV_of_the_valence_band_top_percent": {"O 2p": 77, "Pd 4d": 10, "I 5p": 5, "the rest": 8}, "shares_within_0.3_eV_of_the_conduction_band_bottom_percent": {"O 2p": 47, "Pd 4d": 40, "I 5p": 5, "the rest": 8}, "shares_of_the_highest_filled_state_percent": {"O 2p": 73, "Pd 4d": 11, "I 5p": 6, "the rest": 11}, "shares_of_the_lowest_empty_state_percent": {"O 2p": 46, "Pd 4d": 39, "I 5p": 6, "the rest": 8}}, "ground_state": {"method": "r²SCAN", "program": "our DFT code", "energy_above_hull_meV_per_atom": 0, "magnetic_order": "none"}, "notes_on_the_results": {"notes": ["The highest energy at which K 3p holds most of the states is −10.55 eV, with no empty range between that and the next filled states."]}, "run_times": {"this_property": ["Our DFT code, r²SCAN single point with density of states (27 atoms, 4×4×4 k-mesh, 8×8×8 k-mesh for the density of states): 47 s on 16 vCPUs (Intel Xeon)."]}}